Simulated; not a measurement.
{"series": "Nb in conducting carbides, between the sites", "what_changes": "the host", "about": "These values are gathered from the members' own records, and the series may have further members that aren't given here. A pair of members is compared in the methods that have both. The methods disagree on it if two put it in opposite orders, each by more than any stated margin, and it's otherwise too close to tell if one is within that margin. Signs are counted likewise. A percentage is null where the mean size is within the margin. Agreement between methods doesn't show that they're right.", "quantities": [{"quantity": "the solution energy from the guest's element, in eV", "methods_and_checks": [{"for": ["TiC", "Ti₂AlC", "Ti₃SiC₂", "V₂AlC", "ZrC", "Mo₂C", "hexagonal MoC", "HfC", "TaC", "Ta₂AlC", "Ta₂C", "W₂C"], "about": "Calculated in the DFT code at 0 K, at r²SCAN's structures, which began from a learned potential's search. The other methods are single points. These solution energies haven't been checked against measurements."}, {"for": ["VC"], "about": "The other methods are single points. These solution energies haven't been checked against measurements."}], "members": [{"member": "TiC", "note": "In its lowest form the guest has taken a host atom's site, and pushed that atom out.", "r²SCAN": 7.86, "PBEsol": 8.09, "RPBE": 7.65, "optB86b-vdW": 7.93}, {"member": "Ti₂AlC", "note": "In its lowest form the guest has taken a host atom's site, and pushed that atom out.", "r²SCAN": 2.19, "PBEsol": 2.13, "RPBE": 2.14, "optB86b-vdW": 2.1}, {"member": "Ti₃SiC₂", "note": "In its lowest form the guest has taken a host atom's site, and pushed that atom out. Its own record lists a doubt.", "r²SCAN": 2.51, "PBEsol": 2.54, "RPBE": 2.47, "optB86b-vdW": 2.64}, {"member": "VC"}, {"member": "V₂AlC", "note": "In its lowest form the guest has taken a host atom's site, and pushed that atom out.", "r²SCAN": 4.21, "PBEsol": 4.3, "RPBE": 3.99, "optB86b-vdW": 4.06}, {"member": "ZrC", "r²SCAN": 8.17, "PBEsol": 8.62, "RPBE": 8.2, "optB86b-vdW": 8.52}, {"member": "Mo₂C", "note": "In its lowest form the guest has taken a host atom's site, and pushed that atom out.", "r²SCAN": 5.01, "PBEsol": 5.12, "RPBE": 5.03, "optB86b-vdW": 4.91}, {"member": "hexagonal MoC", "note": "In its lowest form the guest has taken a host atom's site, and pushed that atom out.", "r²SCAN": 8.48, "PBEsol": 8.38, "RPBE": 8.2, "optB86b-vdW": 8.33}, {"member": "HfC", "r²SCAN": 9.65, "PBEsol": 9.96, "RPBE": 9.42, "optB86b-vdW": 9.82}, {"member": "TaC", "r²SCAN": 11.83, "PBEsol": 11.87, "RPBE": 11.42, "optB86b-vdW": 11.63}, {"member": "Ta₂AlC", "note": "In its lowest form the guest has taken a host atom's site, and pushed that atom out.", "r²SCAN": 2.71, "PBEsol": 2.85, "RPBE": 2.72, "optB86b-vdW": 2.77}, {"member": "Ta₂C", "note": "A structure with a host atom further away lies about 0.2 eV lower, and isn't counted. Its own record lists a doubt.", "r²SCAN": 8.56, "PBEsol": 7.86, "RPBE": 8.14, "optB86b-vdW": 7.87}, {"member": "W₂C", "note": "In its lowest form the guest has taken a host atom's site, and pushed that atom out.", "r²SCAN": 5.3, "PBEsol": 5.4, "RPBE": 5.33, "optB86b-vdW": 5.17}]}, {"quantity": "the migration barrier as an interstitial, along the easiest direction, in eV", "methods_and_checks": [{"for": ["TiC", "Ti₂AlC", "Ti₃SiC₂", "V₂AlC", "ZrC", "Mo₂C", "hexagonal MoC", "HfC", "TaC", "Ta₂AlC", "Ta₂C", "W₂C"], "about": "Calculated in the DFT code at 0 K, at r²SCAN's structures, which began from a learned potential's search. The other methods are single points. Interstitials' barriers in compounds haven't been checked against measurements."}, {"for": ["VC"], "about": "The other methods are single points. Interstitials' barriers in compounds haven't been checked against measurements."}], "members": [{"member": "TiC", "note": "In its lowest form the guest has taken a host atom's site, and pushed that atom out.", "r²SCAN": 2.9, "PBEsol": 2.77, "RPBE": 2.57, "optB86b-vdW": 2.73}, {"member": "Ti₂AlC", "note": "In its lowest form the guest has taken a host atom's site, and pushed that atom out.", "r²SCAN": 0.37, "PBEsol": 0.52, "RPBE": 0.44, "optB86b-vdW": 0.44}, {"member": "Ti₃SiC₂", "note": "In its lowest form the guest has taken a host atom's site, and pushed that atom out. Its own record lists a doubt.", "r²SCAN": 0.23, "PBEsol": 0.42, "RPBE": 0.32, "optB86b-vdW": 0.35}, {"member": "VC"}, {"member": "V₂AlC", "note": "In its lowest form the guest has taken a host atom's site, and pushed that atom out.", "r²SCAN": 1.54, "PBEsol": 1.35, "RPBE": 1.34, "optB86b-vdW": 1.34}, {"member": "ZrC", "r²SCAN": 1.64, "PBEsol": 1.29, "RPBE": 1.35, "optB86b-vdW": 1.33}, {"member": "Mo₂C", "note": "In its lowest form the guest has taken a host atom's site, and pushed that atom out.", "r²SCAN": 1.5, "PBEsol": 1.42, "RPBE": 1.43, "optB86b-vdW": 1.41}, {"member": "hexagonal MoC", "note": "In its lowest form the guest has taken a host atom's site, and pushed that atom out.", "r²SCAN": 3.68, "PBEsol": 4.0, "RPBE": 3.6, "optB86b-vdW": 3.74}, {"member": "HfC", "r²SCAN": 1.54, "PBEsol": 1.29, "RPBE": 1.33, "optB86b-vdW": 1.3}, {"member": "TaC", "r²SCAN": 0.37, "PBEsol": 0.42, "RPBE": 0.39, "optB86b-vdW": 0.41}, {"member": "Ta₂AlC", "note": "In its lowest form the guest has taken a host atom's site, and pushed that atom out.", "r²SCAN": 1.43, "PBEsol": 1.19, "RPBE": 1.2, "optB86b-vdW": 1.18}, {"member": "Ta₂C", "note": "A structure with a host atom further away lies about 0.2 eV lower, and isn't counted. Its own record lists a doubt.", "r²SCAN": 2.6, "PBEsol": 2.88, "RPBE": 2.49, "optB86b-vdW": 2.75}, {"member": "W₂C", "note": "In its lowest form the guest has taken a host atom's site, and pushed that atom out.", "r²SCAN": 1.67, "PBEsol": 1.68, "RPBE": 1.58, "optB86b-vdW": 1.61}]}]}